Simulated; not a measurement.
{"material": "Pa-3 PtAs₂(100) on P6₃cm YInO₃(10-10)", "family": "junctions of semiconductors and insulators", "design": {"substrate": "YInO3", "film": "PtAs2", "fit": 1}, "method": "One abrupt interface between two stoichiometric slabs in vacuum, at 0 K, with the film strained to the substrate. Indices are on the axes of each space group's standard setting. Each crystal was relaxed beforehand in r²SCAN+rVV10 in VASP. The learned potential PET-MAD ranked its faces and endings, and with D3 chose the arrangement, and but for magnetic metals and some other magnets set the film's thinning and inner displacements and each slab's far face, which DFT holds as they are. r²SCAN+rVV10 in our DFT code (PAW, 480 eV, dipole correction) relaxed up to 6 Å on each side of the interface, and the same atoms of each slab alone, for up to three pairs of endings. The values are those of the pair with the highest work of separation less the cost of its two cuts, which is the potential's less what the bare slabs gain in DFT. Band edges are those of the unstrained bulk crystals in HSE06, plus any spin–orbit shift, lined up by the atoms' potentials in each slab's middle, and followed to the interface along any field there. The spin–orbit shifts of YInO₃ and PtAs₂ are from r²SCAN in VASP. For YInO₃, VASP's first run ended with a residual of over 0.02 in its density, so the shifts are a second's, which left the kinetic energy's density unmixed.", "check_against_measurements": {"summary": "The valence offsets were compared with published measurements on 103 pairs, whatever face was measured, and the conduction offsets on 40, many of them derived from measured gaps. They were 0.91 and 0.93 eV off (root mean square). Half of the valence offsets were within 0.38 eV, but 19 missed by over 1 eV, and the worst by 3.9 eV. Sorted afterwards, those with a face that is said to be made neutral by a partly filled plane, or with a warning of a field, did no better than predicting no change, and those with a gap of over 6 eV were about 1.2 eV off. The work and the dipole are unchecked. About a fifth of the library was added after this comparison: most of its magnets, ordered alloys and semimetals, every crystal of over 24 atoms, and those with Pr, Nd or a noble gas.", "properties": {"valence offset": {"bar": "missed, with a mean error in a change of 0.92 eV, against a bar of 0.35 and 1.76 for predicting no change", "least_change_taken_as_resolved": "0.95 eV"}, "conduction offset": {"bar": "missed, with a mean error in a change of 0.70 eV, against a bar of 0.35 and 1.42 for predicting no change", "least_change_taken_as_resolved": "0.95 eV"}}}, "warnings": ["Only those faces of YInO₃ that have small cells were tried, so it may have one of lower energy.", "Nothing tests how far the two crystals would react in time, or whether this interface could be grown. Other faces, endings or oxygen contents can give very different values."], "caution": "Some of these results are doubtful; see the notes after them.", "substrate": {"formula": "YInO3", "space_group": "P6_3cm", "lattice_lengths_A": [6.275, 6.275, 12.263], "face": "(10-10)", "cells_in_the_ending": 1, "outer_planes_before_relaxing": "Y₂In₂O₄, O₂ at 0.3 Å, Y₂In₂O₆ at 2.0 Å", "on_the_relaxed_bare_face": "each element's outermost atom lies at a depth of 0.0 Å for O, 0.2 Å for In and 0.3 Å for Y", "hse06_gap_eV": 3.57, "r2scan_rvv10_gap_without_spin_orbit_coupling_eV": 2.59, "spin_orbit_coupling_included": true, "bare_ionisation_energy_eV": 6.46, "bare_electron_affinity_eV": 2.89}, "film": {"formula": "PtAs2", "space_group": "Pa-3", "lattice_lengths_A": [5.996, 5.996, 5.996], "face": "(100)", "cells_in_the_ending": 1, "outer_planes_before_relaxing": "As₂, Pt₂ at 0.7 Å, As₂ at 1.4 Å, As₂ at 3.0 Å", "on_the_relaxed_bare_face": "each element's outermost atom lies at a depth of 0.0 Å for As and 0.7 Å for Pt", "note": "The lattice lengths are the unstrained crystal's, and the bare levels the strained film's.", "hse06_gap_eV": 0.64, "r2scan_rvv10_gap_without_spin_orbit_coupling_eV": 0.44, "spin_orbit_coupling_included": true, "bare_ionisation_energy_eV": 5.42, "bare_electron_affinity_eV": 4.78}, "fit": "2 cells of PtAs₂(100) on 1 of YInO₃(10-10), with [010] along [1-210], in 77.0 Å² and 216 atoms; the film is strained by +4.7% and +2.3% in the plane and −1.4% along its normal", "values": {"valence_offset_eV": 2.48, "conduction_offset_eV": -0.45, "work_of_separation_J_per_m2": 1.25, "shortest_distance_across_A": 1.78, "interface_dipole_eV": 1.44, "alignment": "straddling (type I), with the lower conduction edge in PtAs₂ and the higher valence edge in PtAs₂"}, "standard_errors": {"work_of_separation_J_per_m2": 0.02, "valence_offset_eV": 0.03, "conduction_offset_eV": 0.03, "interface_dipole_eV": 0.02, "shortest_distance_across_A": 0.01}, "definitions": {"valence_offset_eV": "The film's valence edge less the substrate's.", "conduction_offset_eV": "The film's conduction edge less the substrate's.", "work_of_separation_J_per_m2": "The energy to part the interface into two relaxed slabs, with the film still strained.", "shortest_distance_across_A": "The shortest distance between an atom of the substrate and one of the film.", "interface_dipole_eV": "How far joining raises the film's levels against the substrate's, from where a common vacuum level puts them.", "standard_errors": "Rough allowances for tied endings, a field in a slab, charge in r²SCAN's bands or a semimetal's gap on the k-mesh. They aren't statistical, and leave out the method's own error."}, "search": ["the learned potential PET-MAD, with D3's dispersion, relaxed 48 placings of 3 pairs of endings, and has a work of separation of 1.37 J/m² for this one", "YInO₃ ends, before relaxing and in one cell of its face, in Y₂In₂O₄, O₂ at 0.3 Å, Y₂In₂O₆ at 2.0 Å", "PtAs₂ ends, before relaxing and in one cell of its face, in As₂, Pt₂ at 0.7 Å, As₂ at 1.4 Å, As₂ at 3.0 Å"], "other_endings": ["in the same DFT with YInO₃ ending in Y₂In₂O₆, Y₂In₂O₄ at 1.8 Å, O₂ at 2.0 Å, which ranks 0.03 J/m² behind: valence offset +2.45 eV, conduction offset −0.48 eV, dipole +1.43 eV and work of separation 1.22 J/m², with a bare ionisation energy of 6.43 eV for YInO₃ and As–O nearest across (its joined cell's furthest atom, of As, moved 0.77 Å; less sure, for next to no gap in the joined cell and states deep in a bare slab's gap)", "in the same DFT with YInO₃ ending in Y₂In₂O₄, O₂ at 0.3 Å, Y₂In₂O₄ at 1.9 Å, O₂ at 2.1 Å, which ranks 0.05 J/m² behind: valence offset +2.42 eV, conduction offset −0.51 eV, dipole +1.40 eV and work of separation 1.20 J/m², with a bare ionisation energy of 6.44 eV for YInO₃ and As–O nearest across (its joined cell's furthest atom, of O, moved 0.91 Å; less sure, for next to no gap in the joined cell and states deep in a bare slab's gap)", "another pair of endings ties with the first, in this ranking or in the potential's alone, so its values could have come first"], "bonding": "shortest distance across 1.78 Å (As–O, the film's atom first); contacts within 1.17 times their covalent radii and 0.7 Å of both atoms' shortest: As–O 3.9 per nm² at 1.78–1.82 Å, Pt–In 2.6 per nm² at 2.64–2.66 Å, Pt–Y 2.6 per nm² at 2.93–2.96 Å", "structure": {"cell_A": [[6.275, 0.0, 0.0], [0.0, 12.263, 0.0], [0.0, 0.0, 57.6]], "symbols": "O O Y Y In In O O O O Y Y In In O O O O O O O O Y Y In In O O O O O O Y Y In In O O O O Y Y In In O O O O O O O O Y Y In In O O O O O O Y Y In In O O O O Y Y In In O O O O O O O O Y Y O O In In O O O O Y Y In In O O O O Y Y In In O O O O O O O O Y Y In In O O O O As As Pt Pt As As As As Pt Pt As As As As Pt Pt As As As As Pt Pt As As As As Pt Pt As As As As Pt Pt As As As As Pt Pt As As As As Pt Pt As As As As Pt Pt As As As As Pt Pt As As As As Pt Pt As As As As Pt Pt As As As As Pt Pt As As As As Pt Pt As As As As Pt Pt As As As As Pt Pt As As", "substrate_atoms": 120, "positions_from_the_learned_potential_A": [[1.78, 0.9, 6.87], [4.5, 7.04, 6.87], [6.2, 5.66, 7.17], [0.07, 11.8, 7.17], [1.83, 2.91, 7.08], [4.45, 9.05, 7.08], [6.06, 3.37, 6.93], [0.22, 9.51, 6.93], [2.11, 4.93, 7.1], [4.17, 11.06, 7.1], [3.15, 0.07, 8.71], [3.12, 6.2, 8.71], [1.1, 9.0, 8.74], [5.17, 2.87, 8.74], [3.17, 8.61, 8.78], [3.11, 2.48, 8.78], [1.26, 11.14, 8.86], [5.02, 5.0, 8.86], [0.87, 6.9, 8.76], [5.4, 0.77, 8.76], [4.11, 11.11, 10.43], [2.17, 4.98, 10.43], [0.01, 11.89, 10.63], [6.27, 5.76, 10.63], [4.2, 9.01, 10.6], [2.08, 2.88, 10.6], [0.03, 9.33, 10.56], [6.25, 3.2, 10.57], [4.27, 6.94, 10.76], [2.01, 0.81, 10.76], [5.14, 0.8, 12.24], [1.14, 6.93, 12.24], [3.14, 5.76, 12.4], [3.14, 11.89, 12.4], [5.23, 2.88, 12.4], [1.05, 9.01, 12.4], [3.14, 3.23, 12.4], [3.14, 9.36, 12.4], [5.32, 4.98, 12.55], [0.96, 11.11, 12.55], [6.28, 0.06, 14.21], [6.28, 6.19, 14.21], [4.18, 9.01, 14.21], [2.09, 2.88, 14.21], [6.28, 8.61, 14.21], [6.28, 2.48, 14.21], [4.36, 11.11, 14.21], [1.92, 4.98, 14.21], [4.0, 6.93, 14.21], [2.28, 0.8, 14.21], [0.96, 11.11, 15.87], [5.32, 4.98, 15.87], [3.14, 11.89, 16.03], [3.14, 5.76, 16.03], [1.05, 9.01, 16.03], [5.23, 2.88, 16.03], [3.14, 9.36, 16.03], [3.14, 3.23, 16.03], [1.14, 6.93, 16.18], [5.14, 0.8, 16.18], [2.0, 0.8, 17.68], [4.28, 6.93, 17.68], [0.0, 5.76, 17.84], [0.0, 11.89, 17.84], [2.09, 2.88, 17.84], [4.18, 9.01, 17.84], [0.0, 3.23, 17.84], [0.0, 9.36, 17.84], [2.18, 4.98, 17.99], [4.1, 11.11, 17.99], [3.14, 0.06, 19.65], [3.14, 6.19, 19.65], [1.05, 9.01, 19.65], [5.23, 2.88, 19.65], [3.14, 8.61, 19.65], [3.14, 2.48, 19.65], [1.22, 11.11, 19.65], [5.06, 4.98, 19.65], [0.86, 6.93, 19.65], [5.41, 0.8, 19.65], [4.1, 11.11, 21.31], [2.18, 4.98, 21.31], [6.28, 11.89, 21.46], [6.28, 5.76, 21.46], [6.28, 9.36, 21.46], [6.28, 3.23, 21.46], [4.18, 9.01, 21.46], [2.09, 2.88, 21.46], [4.28, 6.93, 21.62], [2.0, 0.8, 21.62], [5.16, 0.82, 23.16], [1.15, 6.96, 23.11], [3.15, 5.73, 23.21], [3.14, 11.88, 23.21], [5.28, 2.9, 23.33], [1.03, 9.04, 23.29], [3.19, 3.21, 23.22], [3.13, 9.34, 23.29], [5.35, 4.98, 23.47], [0.97, 11.14, 23.4], [0.02, 0.01, 25.07], [0.08, 6.34, 25.05], [4.13, 8.97, 25.13], [2.2, 2.87, 25.06], [6.19, 8.69, 25.06], [0.08, 2.48, 25.17], [4.32, 11.08, 25.06], [1.84, 4.94, 25.0], [4.06, 6.88, 25.03], [2.29, 0.8, 25.08], [1.11, 10.98, 26.48], [5.42, 5.62, 27.21], [3.09, 11.81, 26.69], [3.11, 5.72, 26.65], [0.9, 9.03, 27.05], [5.57, 3.02, 27.05], [3.41, 9.45, 27.15], [3.63, 3.47, 26.45], [1.56, 7.17, 26.56], [5.15, 0.61, 27.16], [0.76, 9.44, 50.72], [2.21, 6.38, 50.73], [2.98, 8.61, 50.02], [6.27, 5.55, 50.03], [5.42, 7.9, 49.64], [3.82, 10.96, 49.65], [0.67, 10.9, 47.82], [2.29, 7.84, 47.82], [3.06, 5.49, 47.24], [6.18, 8.55, 47.24], [5.43, 6.22, 46.58], [3.82, 9.29, 46.58], [0.66, 9.26, 44.96], [2.31, 6.2, 44.96], [3.05, 8.57, 44.29], [6.19, 5.5, 44.29], [5.44, 7.87, 43.62], [3.8, 10.93, 43.62], [0.66, 10.94, 42.0], [2.31, 7.87, 42.0], [3.05, 5.5, 41.34], [6.19, 8.57, 41.34], [5.44, 6.2, 40.66], [3.8, 9.27, 40.66], [0.66, 9.26, 39.05], [2.31, 6.2, 39.05], [3.05, 8.57, 38.38], [6.19, 5.5, 38.38], [5.44, 7.87, 37.71], [3.8, 10.93, 37.71], [0.66, 10.94, 36.09], [2.31, 7.87, 36.09], [3.05, 5.5, 35.43], [6.19, 8.57, 35.43], [5.44, 6.2, 34.75], [3.8, 9.27, 34.75], [0.65, 9.29, 33.12], [2.3, 6.24, 33.14], [3.04, 8.58, 32.45], [6.2, 5.53, 32.47], [5.44, 7.88, 31.79], [3.82, 10.91, 31.88], [0.68, 10.99, 30.04], [2.26, 7.94, 30.08], [3.05, 5.66, 29.65], [6.16, 8.65, 29.45], [5.39, 6.31, 28.89], [3.85, 9.49, 28.93], [0.76, 3.31, 50.72], [2.21, 0.25, 50.73], [2.98, 2.48, 50.02], [6.27, 11.68, 50.03], [5.42, 1.76, 49.64], [3.82, 4.83, 49.65], [0.67, 4.77, 47.82], [2.29, 1.71, 47.82], [3.06, 11.62, 47.24], [6.18, 2.42, 47.24], [5.43, 0.09, 46.58], [3.82, 3.16, 46.58], [0.66, 3.13, 44.96], [2.31, 0.07, 44.96], [3.05, 2.43, 44.29], [6.19, 11.63, 44.29], [5.44, 1.73, 43.62], [3.8, 4.8, 43.62], [0.66, 4.81, 42.0], [2.31, 1.74, 42.0], [3.05, 11.63, 41.34], [6.19, 2.44, 41.34], [5.44, 0.07, 40.66], [3.8, 3.13, 40.66], [0.66, 3.13, 39.05], [2.31, 0.07, 39.05], [3.05, 2.43, 38.38], [6.19, 11.63, 38.38], [5.44, 1.73, 37.71], [3.8, 4.8, 37.71], [0.66, 4.81, 36.09], [2.31, 1.74, 36.09], [3.05, 11.63, 35.43], [6.19, 2.44, 35.43], [5.44, 0.07, 34.75], [3.8, 3.13, 34.75], [0.67, 3.17, 33.17], [2.3, 0.07, 33.14], [3.03, 2.42, 32.51], [6.2, 11.63, 32.45], [5.45, 1.73, 31.91], [3.84, 4.76, 31.93], [0.7, 4.89, 30.15], [2.19, 1.74, 30.15], [3.06, 11.75, 29.63], [6.1, 2.58, 29.64], [5.29, 0.35, 28.96], [3.77, 3.4, 29.3]], "relaxed_positions_A": [[1.78, 0.9, 6.87], [4.5, 7.04, 6.87], [6.2, 5.66, 7.17], [0.07, 11.8, 7.17], [1.83, 2.91, 7.08], [4.45, 9.05, 7.08], [6.06, 3.37, 6.93], [0.22, 9.51, 6.93], [2.11, 4.93, 7.1], [4.17, 11.06, 7.1], [3.15, 0.07, 8.71], [3.12, 6.2, 8.71], [1.1, 9.0, 8.74], [5.17, 2.87, 8.74], [3.17, 8.61, 8.78], [3.11, 2.48, 8.78], [1.26, 11.14, 8.86], [5.02, 5.0, 8.86], [0.87, 6.9, 8.76], [5.4, 0.77, 8.76], [4.11, 11.11, 10.43], [2.17, 4.98, 10.43], [0.01, 11.89, 10.63], [6.27, 5.76, 10.63], [4.2, 9.01, 10.6], [2.08, 2.88, 10.6], [0.03, 9.33, 10.56], [6.25, 3.2, 10.57], [4.27, 6.94, 10.76], [2.01, 0.81, 10.76], [5.14, 0.8, 12.24], [1.14, 6.93, 12.24], [3.14, 5.76, 12.4], [3.14, 11.89, 12.4], [5.23, 2.88, 12.4], [1.05, 9.01, 12.4], [3.14, 3.23, 12.4], [3.14, 9.36, 12.4], [5.32, 4.98, 12.55], [0.96, 11.11, 12.55], [6.28, 0.06, 14.21], [6.28, 6.19, 14.21], [4.18, 9.01, 14.21], [2.09, 2.88, 14.21], [6.28, 8.61, 14.21], [6.28, 2.48, 14.21], [4.36, 11.11, 14.21], [1.92, 4.98, 14.21], [4.0, 6.93, 14.21], [2.28, 0.8, 14.21], [0.96, 11.11, 15.87], [5.32, 4.98, 15.87], [3.14, 11.89, 16.03], [3.14, 5.76, 16.03], [1.05, 9.01, 16.03], [5.23, 2.88, 16.03], [3.14, 9.36, 16.03], [3.14, 3.23, 16.03], [1.14, 6.93, 16.18], [5.14, 0.8, 16.18], [2.0, 0.8, 17.68], [4.28, 6.93, 17.68], [0.0, 5.76, 17.84], [0.0, 11.89, 17.84], [2.09, 2.88, 17.84], [4.18, 9.01, 17.84], [0.0, 3.23, 17.84], [0.0, 9.36, 17.84], [2.18, 4.98, 17.99], [4.1, 11.11, 17.99], [3.14, 0.06, 19.65], [3.14, 6.19, 19.65], [1.05, 9.01, 19.65], [5.23, 2.88, 19.65], [3.14, 8.61, 19.65], [3.14, 2.48, 19.65], [1.22, 11.11, 19.65], [5.06, 4.98, 19.65], [0.86, 6.93, 19.65], [5.41, 0.8, 19.65], [4.1, 11.11, 21.31], [2.18, 4.98, 21.31], [6.28, 11.89, 21.46], [6.28, 5.76, 21.46], [6.28, 9.36, 21.46], [6.28, 3.23, 21.46], [4.18, 9.01, 21.46], [2.09, 2.88, 21.46], [4.28, 6.93, 21.62], [2.0, 0.8, 21.62], [5.15, 0.8, 23.13], [1.15, 6.96, 23.09], [3.16, 5.72, 23.22], [3.15, 11.88, 23.22], [5.28, 2.89, 23.34], [1.03, 9.03, 23.31], [3.18, 3.21, 23.22], [3.13, 9.35, 23.29], [5.35, 4.98, 23.44], [0.97, 11.14, 23.37], [0.04, -0.01, 25.06], [0.08, 6.34, 25.06], [4.11, 8.96, 25.14], [2.22, 2.87, 25.09], [6.17, 8.68, 25.06], [0.09, 2.42, 25.15], [4.34, 11.08, 25.05], [1.83, 4.93, 25.01], [4.06, 6.87, 24.98], [2.32, 0.8, 25.07], [1.15, 10.96, 26.41], [5.39, 5.87, 27.23], [3.1, 11.81, 26.69], [3.13, 5.73, 26.65], [0.9, 9.03, 27.05], [5.59, 2.93, 27.05], [3.42, 9.45, 27.18], [3.7, 3.48, 26.42], [1.62, 7.2, 26.48], [5.19, 0.58, 27.19], [0.77, 9.43, 50.77], [2.23, 6.36, 50.78], [2.99, 8.59, 50.08], [6.28, 5.53, 50.08], [5.44, 7.88, 49.7], [3.83, 10.95, 49.7], [0.69, 10.89, 47.88], [2.31, 7.82, 47.87], [3.08, 5.47, 47.3], [6.19, 8.54, 47.3], [5.44, 6.21, 46.63], [3.83, 9.27, 46.63], [0.68, 9.25, 45.01], [2.32, 6.18, 45.01], [3.07, 8.55, 44.34], [6.2, 5.48, 44.34], [5.46, 7.85, 43.67], [3.81, 10.92, 43.67], [0.67, 10.92, 42.06], [2.32, 7.85, 42.06], [3.07, 5.48, 41.39], [6.21, 8.55, 41.39], [5.46, 6.19, 40.72], [3.82, 9.25, 40.72], [0.68, 9.25, 39.1], [2.32, 6.18, 39.1], [3.07, 8.55, 38.43], [6.2, 5.48, 38.43], [5.46, 7.85, 37.76], [3.81, 10.92, 37.76], [0.67, 10.92, 36.15], [2.32, 7.85, 36.15], [3.07, 5.48, 35.48], [6.21, 8.55, 35.48], [5.46, 6.19, 34.81], [3.82, 9.25, 34.81], [0.66, 9.29, 33.17], [2.31, 6.23, 33.14], [3.06, 8.59, 32.5], [6.21, 5.53, 32.5], [5.44, 7.89, 31.83], [3.84, 10.92, 31.9], [0.67, 11.05, 30.07], [2.25, 8.05, 30.11], [2.99, 5.79, 29.61], [6.16, 8.73, 29.48], [5.34, 6.44, 28.91], [3.86, 9.57, 28.94], [0.77, 3.3, 50.77], [2.23, 0.23, 50.78], [2.99, 2.46, 50.08], [6.28, 11.66, 50.08], [5.44, 1.75, 49.7], [3.83, 4.82, 49.7], [0.69, 4.76, 47.88], [2.31, 1.69, 47.87], [3.08, 11.6, 47.3], [6.19, 2.41, 47.3], [5.44, 0.07, 46.63], [3.83, 3.14, 46.63], [0.68, 3.12, 45.01], [2.32, 0.05, 45.01], [3.07, 2.42, 44.34], [6.2, 11.62, 44.34], [5.46, 1.72, 43.67], [3.81, 4.78, 43.67], [0.67, 4.79, 42.06], [2.32, 1.72, 42.06], [3.07, 11.61, 41.39], [6.21, 2.42, 41.39], [5.46, 0.06, 40.72], [3.82, 3.12, 40.72], [0.68, 3.12, 39.1], [2.32, 0.05, 39.1], [3.07, 2.42, 38.43], [6.2, 11.62, 38.43], [5.46, 1.72, 37.76], [3.81, 4.78, 37.76], [0.67, 4.79, 36.15], [2.32, 1.72, 36.15], [3.07, 11.61, 35.48], [6.21, 2.42, 35.48], [5.46, 0.06, 34.81], [3.82, 3.12, 34.81], [0.69, 3.16, 33.2], [2.33, 0.05, 33.2], [3.04, 2.4, 32.58], [6.21, 11.64, 32.5], [5.45, 1.73, 31.94], [3.87, 4.7, 31.93], [0.65, 4.97, 30.14], [2.21, 1.82, 30.19], [3.04, 11.82, 29.62], [6.13, 2.63, 29.64], [5.28, 0.4, 29.0], [3.82, 3.54, 29.49]], "largest_force_eV_per_A": 0.049}, "notes_on_the_results": {"warnings": ["Alone, the slab of PtAs₂ has states deep in its gap, as a face that isn't fully reconstructed does. Its bare levels, the dipole and the work may therefore be far from a real surface's, and so may the line-up where the crystals hardly bond.", "The joined cell has next to no gap in r²SCAN, so the offsets depend on how the states there are filled.", "The comparison with measurements had no search of the whole zone, and took every spin–orbit shift from r²SCAN, so it doesn't test how the edges of PtAs₂ are found here."]}, "run_times": ["structure search with the learned potential PET-MAD and D3 (216 atoms): 501 s on 16 vCPUs (AMD EPYC).", "r²SCAN+rVV10 potentials and edges of a bulk crystal in our DFT code, 2 runs (12 to 30 atoms): 6 to 14 s each on 16 vCPUs (AMD EPYC, Intel Xeon).", "HSE06 band edges of a bulk crystal in our DFT code (30 atoms): 16 s on 60 vCPUs (AMD EPYC).", "HSE06 band edges of a bulk crystal in our DFT code (12 atoms): 10 s on 16 vCPUs (AMD EPYC).", "r²SCAN+rVV10 relaxation of a slab in our DFT code, 7 runs (96 to 216 atoms): 124 to 2,184 s each on 16 vCPUs (AMD EPYC, Intel Xeon).", "r²SCAN+rVV10 single point of a slab in our DFT code, 7 runs (96 to 216 atoms): 63 to 722 s each on 16 vCPUs (AMD EPYC, Intel Xeon).", "HSE06 band edges of YInO₃, at listed points and over the zone, in our DFT code (30 atoms): 38 s on 16 vCPUs (AMD EPYC).", "HSE06 band edges of PtAs₂, at listed points and over the zone, in our DFT code (12 atoms): 17 s on 16 vCPUs (AMD EPYC)."]}